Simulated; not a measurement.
{"material": "I4₁/amd TiO₂(112) on Pnma SrCaSn(001)", "family": "junctions of semiconductors and insulators", "design": {"substrate": "SrCaSn", "film": "TiO2 I4_1/amd", "fit": 1}, "method": "One abrupt interface between two stoichiometric slabs in vacuum, at 0 K, with the film strained to the substrate. Indices are on the axes of each space group's standard setting. Each crystal was relaxed beforehand in r²SCAN+rVV10 in VASP. The learned potential PET-MAD ranked its faces and endings, and with D3 chose the arrangement, and but for magnetic metals and some other magnets set the film's thinning and inner displacements and each slab's far face, which DFT holds as they are. r²SCAN+rVV10 in our DFT code (PAW, 480 eV, dipole correction) relaxed up to 6 Å on each side of the interface, and the same atoms of each slab alone, for up to three pairs of endings. The values are those of the pair with the highest work of separation less the cost of its two cuts, which is the potential's less what the bare slabs gain in DFT. Band edges are those of the unstrained bulk crystals in HSE06, plus any spin–orbit shift from r²SCAN in VASP, lined up by the atoms' potentials in each slab's middle, and followed to the interface along any field there.", "check_against_measurements": {"summary": "The valence offsets were compared with published measurements on 103 pairs, whatever face was measured, and the conduction offsets on 40, many of them derived from measured gaps. They were 0.91 and 0.93 eV off (root mean square). Half of the valence offsets were within 0.38 eV, but 19 missed by over 1 eV, and the worst by 3.9 eV. Sorted afterwards, those with a face that is said to be made neutral by a partly filled plane, or with a warning of a field, did no better than predicting no change, and those with a gap of over 6 eV were about 1.2 eV off. The work and the dipole are unchecked. About a fifth of the library was added after this comparison: most of its magnets, ordered alloys and semimetals, every crystal of over 24 atoms, and those with Pr, Nd or a noble gas.", "properties": {"valence offset": {"bar": "missed, with a mean error in a change of 0.92 eV, against a bar of 0.35 and 1.76 for predicting no change", "least_change_taken_as_resolved": "0.95 eV"}, "conduction offset": {"bar": "missed, with a mean error in a change of 0.70 eV, against a bar of 0.35 and 1.42 for predicting no change", "least_change_taken_as_resolved": "0.95 eV"}}}, "known_limit": "Our DFT code often warns that a k-mesh, which is shifted off Γ, lacks the crystal's symmetry. For 107 bulk crystals with that warning, the HSE06 gaps were within 0.1 eV of VASP's. Its effect on the slabs is untested.", "warnings": ["Nothing tests how far the two crystals would react in time, or whether this interface could be grown. Other faces, endings or oxygen contents can give very different values."], "caution": "Some of these results are doubtful; see the notes after them.", "substrate": {"formula": "SrCaSn", "space_group": "Pnma", "lattice_lengths_A": [8.417, 5.141, 9.607], "face": "(001)", "cells_in_the_ending": 1, "outer_planes_before_relaxing": "Sr, Sn at 0.7 Å, Ca at 1.1 Å, Ca at 2.4 Å", "on_the_relaxed_bare_face": "each element's outermost atom lies at a depth of 0.0 Å for Sr, 0.7 Å for Sn and 0.9 Å for Ca", "hse06_gap_eV": 0.62, "r2scan_rvv10_gap_without_spin_orbit_coupling_eV": 0.57, "spin_orbit_coupling_included": true, "bare_ionisation_energy_eV": 2.75, "bare_electron_affinity_eV": 2.13}, "film": {"formula": "TiO2", "space_group": "I4_1/amd", "lattice_lengths_A": [3.785, 3.785, 9.516], "face": "(112)", "cells_in_the_ending": 1, "outer_planes_before_relaxing": "O₂, Ti₂ at 1.0 Å, O₂ at 1.9 Å, O₂ at 2.3 Å", "on_the_relaxed_bare_face": "each element's outermost atom lies at a depth of 0.0 Å for O and 1.0 Å for Ti", "note": "The lattice lengths are the unstrained crystal's, and the bare levels the strained film's.", "hse06_gap_eV": 3.59, "r2scan_rvv10_gap_without_spin_orbit_coupling_eV": 2.48, "spin_orbit_coupling_included": false, "bare_ionisation_energy_eV": 8.74, "bare_electron_affinity_eV": 5.15}, "fit": "3 cells of TiO₂(112) on 2 of SrCaSn(001), with [1-10] along [010], in 86.5 Å² and 204 atoms; the film is strained by +2.8% and −4.0% in the plane and +1.2% along its normal", "values": {"valence_offset_eV": -3.77, "conduction_offset_eV": -0.8, "work_of_separation_J_per_m2": 1.31, "shortest_distance_across_A": 2.23, "interface_dipole_eV": 2.22, "alignment": "a broken gap (type III), with the lower conduction edge in TiO₂ and the higher valence edge in SrCaSn"}, "standard_errors": {"valence_offset_eV": 0.2, "conduction_offset_eV": 0.2, "interface_dipole_eV": 0.2}, "definitions": {"valence_offset_eV": "The film's valence edge less the substrate's.", "conduction_offset_eV": "The film's conduction edge less the substrate's.", "work_of_separation_J_per_m2": "The energy to part the interface into two relaxed slabs, with the film still strained.", "shortest_distance_across_A": "The shortest distance between an atom of the substrate and one of the film.", "interface_dipole_eV": "How far joining raises the film's levels against the substrate's, from where a common vacuum level puts them.", "standard_errors": "Rough allowances for tied endings, a field in a slab, charge in r²SCAN's bands or a semimetal's gap on the k-mesh. They aren't statistical, and leave out the method's own error."}, "search": ["the learned potential PET-MAD, with D3's dispersion, relaxed 32 placings, and has a work of separation of 1.42 J/m² for this one", "SrCaSn ends, before relaxing and in one cell of its face, in Sr, Sn at 0.7 Å, Ca at 1.1 Å, Ca at 2.4 Å", "TiO₂ ends, before relaxing and in one cell of its face, in O₂, Ti₂ at 1.0 Å, O₂ at 1.9 Å, O₂ at 2.3 Å"], "other_endings": [], "bonding": "shortest distance across 2.23 Å (O–Ca, the film's atom first); contacts within 1.17 times their covalent radii and 0.7 Å of both atoms' shortest: O–Ca 4.6 per nm² at 2.23–2.40 Å, O–Sr 6.9 per nm² at 2.35–2.63 Å, Ti–Sn 2.3 per nm² at 2.82 Å", "structure": {"cell_A": [[5.141, 0.0, 0.0], [0.0, 16.834, 0.0], [0.0, 0.0, 56.0]], "symbols": "Sr Sn Ca Ca Sn Sr Sr Sn Ca Ca Sn Sr Sr Sn Ca Ca Sn Sr Sr Sn Ca Ca Sn Sr Sr Sn Ca Ca Sn Sr Sr Sn Ca Ca Sn Sr Sr Sn Ca Ca Sn Sr Sr Sn Ca Ca Sn Sr Sr Sn Ca Ca Sn Sr Sr Sn Ca Ca Sn Sr O O Ti Ti O O O O Ti Ti O O O O Ti Ti O O O O Ti Ti O O O O Ti Ti O O O O Ti Ti O O O O Ti Ti O O O O Ti Ti O O O O Ti Ti O O O O Ti Ti O O O O Ti Ti O O O O Ti Ti O O O O Ti Ti O O O O Ti Ti O O O O Ti Ti O O O O Ti Ti O O O O Ti Ti O O O O Ti Ti O O O O Ti Ti O O O O Ti Ti O O O O Ti Ti O O O O Ti Ti O O O O Ti Ti O O O O Ti Ti O O", "substrate_atoms": 60, "positions_from_the_learned_potential_A": [[3.86, 3.98, 6.89], [1.29, 2.07, 7.62], [1.28, 7.35, 7.72], [3.86, 1.18, 9.19], [3.85, 6.39, 9.46], [1.29, 4.06, 10.27], [1.29, 8.27, 11.53], [3.86, 2.22, 12.25], [3.86, 5.46, 12.63], [1.29, 2.95, 13.99], [1.29, 6.2, 14.36], [3.86, 0.18, 15.06], [3.86, 4.39, 16.36], [1.29, 1.99, 17.06], [1.29, 7.16, 17.43], [3.86, 1.25, 18.79], [3.86, 6.43, 19.16], [1.29, 4.03, 19.86], [1.29, 8.24, 21.16], [3.86, 2.22, 21.86], [3.86, 5.46, 22.23], [1.29, 2.95, 23.59], [1.29, 6.2, 23.97], [3.81, 0.16, 24.8], [3.81, 4.27, 26.01], [1.19, 1.9, 26.51], [1.36, 7.13, 27.21], [3.58, 1.1, 28.75], [3.92, 6.23, 28.76], [0.94, 3.61, 29.42], [3.86, 12.4, 6.89], [1.29, 10.49, 7.62], [1.28, 15.77, 7.72], [3.86, 9.6, 9.19], [3.85, 14.81, 9.46], [1.29, 12.48, 10.27], [1.29, 16.69, 11.53], [3.86, 10.64, 12.25], [3.86, 13.88, 12.63], [1.29, 11.37, 13.99], [1.29, 14.61, 14.36], [3.86, 8.6, 15.06], [3.86, 12.81, 16.36], [1.29, 10.4, 17.06], [1.29, 15.58, 17.43], [3.86, 9.67, 18.79], [3.86, 14.85, 19.16], [1.29, 12.44, 19.86], [1.29, 16.65, 21.16], [3.86, 10.64, 21.86], [3.86, 13.88, 22.23], [1.29, 11.37, 23.59], [1.29, 14.61, 23.97], [3.91, 8.58, 24.8], [3.9, 12.69, 26.01], [1.38, 10.31, 26.51], [1.21, 15.54, 27.21], [4.12, 9.53, 28.75], [3.79, 14.63, 28.76], [1.63, 12.02, 29.42], [0.66, 1.45, 49.11], [1.89, 4.25, 49.11], [0.87, 5.54, 48.14], [1.69, 2.73, 48.15], [2.07, 0.81, 47.2], [0.49, 3.61, 47.19], [3.12, 2.97, 46.78], [4.58, 5.78, 46.78], [3.3, 1.26, 45.82], [4.4, 4.06, 45.81], [4.53, 2.3, 44.86], [3.16, 5.11, 44.87], [0.59, 4.38, 44.43], [1.96, 1.57, 44.44], [0.65, 2.63, 43.48], [1.91, 5.44, 43.48], [1.93, 3.69, 42.51], [0.63, 6.5, 42.51], [3.2, 5.73, 42.09], [4.5, 2.92, 42.09], [3.22, 3.98, 41.12], [4.48, 1.18, 41.12], [4.5, 5.04, 40.15], [3.2, 2.23, 40.15], [0.63, 1.47, 39.73], [1.93, 4.27, 39.73], [0.65, 5.33, 38.76], [1.91, 2.53, 38.76], [1.93, 6.39, 37.79], [0.63, 3.58, 37.79], [3.2, 2.82, 37.37], [4.5, 5.62, 37.37], [3.22, 1.07, 36.4], [4.48, 3.87, 36.4], [4.5, 2.14, 35.45], [3.27, 5.0, 35.3], [0.66, 4.14, 35.0], [1.86, 1.24, 35.11], [0.76, 2.33, 34.14], [1.87, 5.18, 34.0], [2.01, 3.37, 33.18], [0.54, 6.23, 33.05], [2.91, 5.47, 32.3], [4.44, 2.32, 32.83], [3.43, 3.58, 31.86], [4.82, 0.81, 31.8], [5.0, 4.46, 31.34], [2.95, 2.72, 30.41], [0.66, 12.67, 49.11], [1.89, 15.48, 49.11], [0.87, 16.76, 48.14], [1.69, 13.95, 48.15], [2.07, 12.03, 47.2], [0.49, 14.84, 47.19], [3.12, 14.19, 46.78], [4.58, 0.16, 46.78], [3.3, 12.48, 45.82], [4.4, 15.29, 45.81], [4.53, 13.53, 44.86], [3.16, 16.33, 44.87], [0.59, 15.6, 44.43], [1.96, 12.8, 44.44], [0.65, 13.86, 43.48], [1.91, 16.66, 43.48], [1.93, 14.92, 42.51], [0.63, 0.88, 42.51], [3.2, 0.12, 42.09], [4.5, 14.15, 42.09], [3.22, 15.21, 41.12], [4.48, 12.4, 41.12], [4.5, 16.26, 40.15], [3.2, 13.46, 40.15], [0.63, 12.69, 39.73], [1.93, 15.5, 39.73], [0.65, 16.55, 38.76], [1.91, 13.75, 38.76], [1.93, 0.78, 37.79], [0.63, 14.81, 37.79], [3.2, 14.04, 37.37], [4.5, 0.01, 37.37], [3.22, 12.29, 36.4], [4.48, 15.1, 36.4], [4.44, 13.41, 35.31], [3.43, 16.22, 35.25], [0.78, 15.36, 35.02], [1.91, 12.56, 34.99], [0.69, 13.59, 33.99], [2.05, 16.25, 34.01], [2.02, 14.66, 33.05], [1.11, 0.62, 32.91], [3.49, 16.46, 32.18], [4.79, 13.88, 32.29], [3.31, 14.65, 31.52], [4.26, 12.0, 31.86], [0.17, 1.22, 30.17], [2.7, 12.88, 31.34], [0.66, 7.06, 49.11], [1.89, 9.87, 49.11], [0.87, 11.15, 48.14], [1.69, 8.34, 48.15], [2.07, 6.42, 47.2], [0.49, 9.23, 47.19], [3.12, 8.58, 46.78], [4.58, 11.39, 46.78], [3.3, 6.87, 45.82], [4.4, 9.68, 45.81], [4.53, 7.91, 44.86], [3.16, 10.72, 44.87], [0.59, 9.99, 44.43], [1.96, 7.18, 44.44], [0.65, 8.25, 43.48], [1.91, 11.05, 43.48], [1.93, 9.3, 42.51], [0.63, 12.11, 42.51], [3.2, 11.34, 42.09], [4.5, 8.54, 42.09], [3.22, 9.59, 41.12], [4.48, 6.79, 41.12], [4.5, 10.65, 40.15], [3.2, 7.84, 40.15], [0.63, 7.08, 39.73], [1.93, 9.89, 39.73], [0.65, 10.94, 38.76], [1.91, 8.14, 38.76], [1.93, 12.0, 37.79], [0.63, 9.19, 37.79], [3.2, 8.43, 37.37], [4.5, 11.23, 37.37], [3.22, 6.68, 36.4], [4.48, 9.49, 36.4], [4.26, 7.81, 35.25], [3.19, 10.55, 35.46], [0.69, 9.66, 35.1], [1.77, 6.94, 35.02], [0.49, 7.83, 34.0], [1.8, 10.75, 34.14], [1.46, 9.03, 32.92], [0.55, 11.79, 33.18], [3.26, 10.73, 32.84], [4.22, 8.04, 32.2], [2.88, 9.22, 31.8], [4.39, 6.23, 31.53], [4.74, 11.14, 30.41], [2.4, 9.64, 30.18]], "relaxed_positions_A": [[3.86, 3.98, 6.89], [1.29, 2.07, 7.62], [1.28, 7.35, 7.72], [3.86, 1.18, 9.19], [3.85, 6.39, 9.46], [1.29, 4.06, 10.27], [1.29, 8.27, 11.53], [3.86, 2.22, 12.25], [3.86, 5.46, 12.63], [1.29, 2.95, 13.99], [1.29, 6.2, 14.36], [3.86, 0.18, 15.06], [3.86, 4.39, 16.36], [1.29, 1.99, 17.06], [1.29, 7.16, 17.43], [3.86, 1.25, 18.79], [3.86, 6.43, 19.16], [1.29, 4.03, 19.86], [1.29, 8.24, 21.16], [3.86, 2.22, 21.86], [3.86, 5.46, 22.23], [1.29, 2.95, 23.59], [1.29, 6.2, 23.97], [3.81, 0.18, 24.76], [3.82, 4.29, 25.97], [1.18, 1.88, 26.52], [1.36, 7.13, 27.19], [3.59, 1.15, 28.73], [3.91, 6.29, 28.75], [0.94, 3.64, 29.4], [3.86, 12.4, 6.89], [1.29, 10.49, 7.62], [1.28, 15.77, 7.72], [3.86, 9.6, 9.19], [3.85, 14.81, 9.46], [1.29, 12.48, 10.27], [1.29, 16.69, 11.53], [3.86, 10.64, 12.25], [3.86, 13.88, 12.63], [1.29, 11.37, 13.99], [1.29, 14.61, 14.36], [3.86, 8.6, 15.06], [3.86, 12.81, 16.36], [1.29, 10.4, 17.06], [1.29, 15.58, 17.43], [3.86, 9.67, 18.79], [3.86, 14.85, 19.16], [1.29, 12.44, 19.86], [1.29, 16.65, 21.16], [3.86, 10.64, 21.86], [3.86, 13.88, 22.23], [1.29, 11.37, 23.59], [1.29, 14.61, 23.97], [3.9, 8.59, 24.76], [3.89, 12.7, 25.97], [1.38, 10.29, 26.52], [1.21, 15.56, 27.19], [4.13, 9.55, 28.73], [3.8, 14.72, 28.75], [1.63, 12.05, 29.39], [0.66, 1.39, 49.11], [1.89, 4.2, 49.11], [0.87, 5.48, 48.14], [1.69, 2.68, 48.15], [2.07, 0.75, 47.2], [0.49, 3.56, 47.19], [3.12, 2.91, 46.78], [4.58, 5.72, 46.78], [3.3, 1.21, 45.82], [4.4, 4.01, 45.81], [4.53, 2.25, 44.86], [3.16, 5.05, 44.87], [0.59, 4.32, 44.43], [1.96, 1.52, 44.44], [0.65, 2.58, 43.48], [1.91, 5.39, 43.48], [1.93, 3.64, 42.51], [0.63, 6.44, 42.51], [3.2, 5.68, 42.09], [4.5, 2.87, 42.09], [3.22, 3.93, 41.12], [4.48, 1.12, 41.12], [4.5, 4.99, 40.15], [3.2, 2.18, 40.15], [0.63, 1.41, 39.73], [1.93, 4.22, 39.73], [0.65, 5.28, 38.76], [1.91, 2.47, 38.76], [1.93, 6.34, 37.79], [0.63, 3.53, 37.79], [3.2, 2.76, 37.37], [4.5, 5.57, 37.37], [3.22, 1.02, 36.4], [4.48, 3.82, 36.4], [4.52, 2.07, 35.46], [3.25, 4.93, 35.33], [0.65, 4.09, 34.99], [1.9, 1.23, 35.07], [0.75, 2.3, 34.14], [1.86, 5.14, 34.0], [1.97, 3.36, 33.14], [0.52, 6.18, 33.07], [2.91, 5.45, 32.31], [4.42, 2.28, 32.82], [3.42, 3.55, 31.86], [4.81, 0.78, 31.78], [4.98, 4.43, 31.32], [2.92, 2.72, 30.4], [0.66, 12.62, 49.11], [1.89, 15.42, 49.11], [0.87, 16.71, 48.14], [1.69, 13.9, 48.15], [2.07, 11.98, 47.2], [0.49, 14.78, 47.19], [3.12, 14.14, 46.78], [4.58, 0.11, 46.78], [3.3, 12.43, 45.82], [4.4, 15.23, 45.81], [4.53, 13.47, 44.86], [3.16, 16.28, 44.87], [0.59, 15.55, 44.43], [1.96, 12.74, 44.44], [0.65, 13.8, 43.48], [1.91, 16.61, 43.48], [1.93, 14.86, 42.51], [0.63, 0.83, 42.51], [3.2, 0.06, 42.09], [4.5, 14.09, 42.09], [3.22, 15.15, 41.12], [4.48, 12.35, 41.12], [4.5, 16.21, 40.15], [3.2, 13.4, 40.15], [0.63, 12.64, 39.73], [1.93, 15.44, 39.73], [0.65, 16.5, 38.76], [1.91, 13.69, 38.76], [1.93, 0.73, 37.79], [0.63, 14.75, 37.79], [3.2, 13.98, 37.37], [4.5, -0.04, 37.37], [3.22, 12.24, 36.4], [4.48, 15.04, 36.4], [4.45, 13.35, 35.33], [3.38, 16.15, 35.29], [0.74, 15.33, 34.98], [1.91, 12.5, 34.99], [0.7, 13.56, 34.0], [2.05, 16.22, 34.0], [2.04, 14.6, 33.07], [1.09, 0.59, 32.9], [3.47, 16.43, 32.21], [4.79, 13.87, 32.31], [3.31, 14.62, 31.53], [4.28, 11.97, 31.86], [0.14, 1.26, 30.18], [2.73, 12.85, 31.31], [0.66, 7.01, 49.11], [1.89, 9.81, 49.11], [0.87, 11.09, 48.14], [1.69, 8.29, 48.15], [2.07, 6.37, 47.2], [0.49, 9.17, 47.19], [3.12, 8.53, 46.78], [4.58, 11.33, 46.78], [3.3, 6.82, 45.82], [4.4, 9.62, 45.81], [4.53, 7.86, 44.86], [3.16, 10.66, 44.87], [0.59, 9.93, 44.43], [1.96, 7.13, 44.44], [0.65, 8.19, 43.48], [1.91, 11.0, 43.48], [1.93, 9.25, 42.51], [0.63, 12.05, 42.51], [3.2, 11.29, 42.09], [4.5, 8.48, 42.09], [3.22, 9.54, 41.12], [4.48, 6.73, 41.12], [4.5, 10.6, 40.15], [3.2, 7.79, 40.15], [0.63, 7.02, 39.73], [1.93, 9.83, 39.73], [0.65, 10.89, 38.76], [1.91, 8.08, 38.76], [1.93, 11.95, 37.79], [0.63, 9.14, 37.79], [3.2, 8.37, 37.37], [4.5, 11.18, 37.37], [3.22, 6.63, 36.4], [4.48, 9.43, 36.4], [4.32, 7.73, 35.29], [3.18, 10.49, 35.46], [0.66, 9.65, 35.07], [1.82, 6.92, 34.98], [0.51, 7.8, 34.0], [1.81, 10.72, 34.14], [1.47, 9.01, 32.9], [0.59, 11.78, 33.14], [3.28, 10.7, 32.82], [4.23, 8.01, 32.2], [2.89, 9.2, 31.79], [4.39, 6.2, 31.53], [4.79, 11.15, 30.4], [2.43, 9.67, 30.18]], "largest_force_eV_per_A": 0.034}, "notes_on_the_results": {"warnings": ["The slab of TiO₂ carries a field, by which its levels are put 0.34 eV lower at the interface than in its middle. The values are less sure for that.", "In r²SCAN's narrower gaps the two crystals' bands overlap, so charge that passes between them may make the offsets too small.", "The joined cell has rearranged, moving an atom of O in TiO₂ by 2.3 Å, and another search could end elsewhere.", "The crystals have begun to react or mix, and the values include that. These atoms have lost at least half of their shortest bonds to their own crystal, and are bonded to the other: 4 O of TiO₂ (from Ti to Ca)."]}, "run_times": ["structure search with the learned potential PET-MAD and D3 (204 atoms): 591 s on 16 vCPUs (AMD EPYC).", "r²SCAN+rVV10 potentials and edges of a bulk crystal in our DFT code, 2 runs (6 to 12 atoms): 7 to 11 s each on 16 vCPUs (AMD EPYC, Intel Xeon).", "HSE06 band edges of a bulk crystal in our DFT code, 2 runs (6 to 12 atoms): 8 to 14 s each on 16 vCPUs (AMD EPYC).", "r²SCAN+rVV10 relaxation of a slab in our DFT code, 3 runs (60 to 204 atoms): 89 to 1,275 s each on 16 vCPUs (Intel Xeon).", "r²SCAN+rVV10 single point of a slab in our DFT code, 3 runs (60 to 204 atoms): 35 to 378 s each on 16 vCPUs (AMD EPYC, Intel Xeon)."]}